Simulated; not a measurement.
{"formula": "CsCr3S3", "space_group": "P6_3/m", "property": "altermagnetism and spin splitting", "method": {"name": "r²SCAN", "program": "dft", "known_error": "Its classing of a given order agreed with a second analysis for all 137 antiferromagnets in our tests, so it is as sure as the calculated order and structure."}, "notes": ["In the calculated order, spins are opposed in all of the Cr–Cr pairs at 2.79 Å and in none at 2.99 Å. The real crystal's pattern can be another.", "The remaining notes are on the crystal's structure and ground state.", "r²SCAN can choose the wrong magnetic order, or give one to a crystal that really has none."], "caution": "The crystal's structure or ground state is in some doubt; see the notes after the results.", "values": {"is_altermagnet": false, "largest_spin_moment_within_a_sphere_μB": 3.07}, "structure": {"cell": {"a": 9.324, "c": 4.392}, "sites": [["Cs", "2c", "1/3", "2/3", 0.25], ["Cr", "6h", 0.0285, 0.1976, 0.25], ["S", "6h", 0.3164, 0.2692, 0.25]], "relaxed_in": "r²SCAN", "starting_structure": "a guess, made by putting other elements into another crystal's structure, and relaxing or resizing it with learned potentials"}, "ground_state": {"method": "r²SCAN", "program": "dft", "energy_above_hull_meV_per_atom": 0, "magnetic_order": "antiferromagnetic"}, "notes_on_the_results": {"notes": ["It isn't an altermagnet, since an inversion takes one spin's atoms to the other's, which makes the two spins' bands the same at every k-point. None of the orders that were searched is one.", "The remaining notes are on the crystal's structure and ground state.", "Without a U, the gap in r²SCAN of a compound with moments on an open d shell can be several times too narrow."]}}